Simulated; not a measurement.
{"property": "how strain changes a point defect's energies", "host": "α-quartz", "formula": "SiO2", "defect": "C on a site of Si paired with Zr on a site of Si", "symbol": "C_Si–Zr_Si", "method": "Plane-wave PAW DFT, in a supercell of 144 sites with one k-point away from Γ, Gaussian smearing of 0.01 eV and no symmetry, at 0 K and without vibrations, dispersion or spin–orbit coupling. Each charge starts from its own lowest site, structure and spin, which a search of many sites, rebonded shapes and random moves had found in r²SCAN and HSE06, without strain and with an older build. HSE06 relaxed the atoms to 0.005 eV/Å without strain, and to 0.01 at each strain of the series. DD-r²SCAN and r²SCAN each moved the atoms again, without strain. Each method has its own lattice and elastic constants, and its cutoff's middle is 510 eV in HSE06, 570 eV in DD-r²SCAN and 570 eV in r²SCAN. DD-r²SCAN is a dielectric-dependent global hybrid on r²SCAN, whose 41.7% of exact exchange is the inverse of r²SCAN's optical permittivity. G₀W₀ gives only the slope of the host's gap, on r²SCAN's orbitals and lattice and among 4×4×2 k-points, and warned that its gap or screening isn't converged. Each relaxed cell was searched for lower electronic states, with an open shell's net spin held. A strained one starts from the unstrained structure and magnetic order, so another form may come lower under strain. Dipoles come from the stress less the perfect supercell's, averaged over the defect's own symmetry. Charged formation energies have Kumagai and Oba's correction, with r²SCAN's static permittivity and its slope in the strain. Their dipoles take the band edge's own slope, in place of the program's estimated offset.", "known_error": "Against measurements, and as a share of their mean size, HSE06 missed the volumes of 12 dopants in Si, Ge, GaAs and diamond by 20% on average, the pressure shifts of 16 levels in Si, Ge, GaAs and InP by 19%, and the traceless dipoles of 6 defects in Si and diamond by 26%, with every clear sign right. Most of those levels' shifts are largely the band's own. No other host was checked, and so no oxide or nitride.", "definitions": "Strain and stress are positive in tension. The conventional cell's a lies along x and its b in the plane of x and y, and tensors are listed as xx, yy, zz, yz, xz and xy. The elastic dipole is minus the formation energy's slope in the strain, with the atoms' chemical potentials fixed. The relaxation volume is that energy's slope in the pressure, where 1 Å³ is 6.24 meV/GPa. It's the crystal's change of volume at a fixed number of sites. An atom's listed neighbours are only its nearest, and may leave out bonds that are over about a tenth longer. A charged defect's values depend on where its electrons go, and have the Fermi level tied to the valence band's top unless they name the conduction band. Where a strain splits either edge, dipoles and slopes take its mean, while the series takes the highest valence state and the lowest conduction one. Under biaxial strain the crystal is a film on the named plane with a free face, and under uniaxial stress a bar along the named direction with free sides, both by linear elasticity. Slopes are for the printed orientation under each equivalent plane or direction. The series takes at each sign the one that lowers the energy most, as if the defect could turn. Each charge is oriented and turned by itself, so the difference of two charges' printed slopes needn't be a level's. The values hold only for the printed form and its copies under the host's symmetry. Any form on an unlike site or along an unlike bond wasn't strained, though it can lie close in energy and have slopes of the other sign.", "notes": ["In this host relaxation volumes, and the slopes that follow from them, can depend on the supercell's size. In r²SCAN a larger supercell changed 5 of 14 tested states' relaxation volumes in this host by 12 to 26%.", "A charged state's volume from the pressure series' energies is rough in this host. A level that involves a strongly relaxed state can depend on the cell. ", "By the search it can also take the charge -2 and -1, at which it wasn't strained.", "All the methods share a supercell and k-point that needn't have the host's symmetry. Where an unpaired electron has nearly equal orbitals to choose from, that can pick one or turn the dipole.", "At a biaxial strain of +2% in HSE06, the charge 0 may have changed its form, as an atom moved 0.34 Å."], "host_crystal": {"space_group": "P3_221", "a_b_c_Å": {"HSE06": [4.982, 4.982, 5.467], "DD-r²SCAN": [4.904, 4.904, 5.392], "r²SCAN": [4.919, 4.919, 5.416]}, "volume_per_atom_Å3": {"HSE06": 13.06, "DD-r²SCAN": 12.48, "r²SCAN": 12.61}, "bulk_modulus_GPa": {"HSE06": 32, "DD-r²SCAN": 36, "r²SCAN": 38}, "elastic_constants_in_HSE06_GPa": {"C11": 87, "C12": -3, "C13": 7, "C14": 20, "C24": -20, "C33": 94, "C44": 55, "C56": 20, "C66": 45}, "band_gap_eV": {"HSE06": 7.7, "DD-r²SCAN": 10.63, "r²SCAN": 6.61}, "gap_under_pressure_meV_per_GPa": {"HSE06": 105.0, "DD-r²SCAN": 129.0, "r²SCAN": 93.1, "G₀W₀": 77.2}, "dipole_to_add_per_unit_charge_for_the_conduction_band_in_HSE06_eV": [3.5, 3.5, 3.0, 0.0, 0.0, 0.0]}, "states": [{"charge": 1, "net_spin_μB": 1, "structure_in_HSE06": {"point_group_within_0.04_Å": "1", "in_words": "One Zr has 3 O at 1.90 to 1.91 Å and 1 O at 2.09 Å, and lies 0.37 Å from a site of Si, which in the perfect crystal has 4 neighbours at a mean 1.61 Å. One C lies between the sites, with 3 O at 1.24 to 1.29 Å. One O lies between the sites, with 1 C at 1.24 Å. A site of Si, which in the perfect crystal has 4 neighbours at a mean 1.61 Å, is empty, with 2 O at 1.54 to 1.68 Å and 1 O at 1.85 Å from its middle. A site of O, which in the perfect crystal has 2 neighbours at a mean 1.61 Å, is empty, with 1 Zr at 1.26 Å from its middle. The host's other largest moves are O by 0.69 Å, O by 0.42 Å and O by 0.34 Å. The largest moments, in μB, are 0.86 on O.", "nearest_atoms_Å": ["Zr -1.66 0.08 0.75", "C 1.16 -0.32 -0.61", "O 0.33 -0.34 0.32", "O 2.34 0.15 -0.42", "O 0.84 -0.78 -1.77", "O -0.31 1.75 -1.41", "O -3.01 0.62 -0.48", "O -2.47 -1.36 1.69", "O -1.62 1.44 2.08"]}, "Bader_charges_and_volumes_in_HSE06": "Zr +2.73 e and 12.3 Å³; C +2.47 e and 2.7 Å³; O -1.31 e and 15.3 Å³; the perfect host's O -1.68 e and 18.2 Å³; the perfect host's Si +3.35 e and 2.7 Å³", "elastic_dipole_eV": {"HSE06": [4.8, 4.7, 0.5, -1.2, 0.6, 1.2], "DD-r²SCAN": [5.5, 4.2, 0.4, -0.8, 0.9, 1.7], "r²SCAN": [6.3, 3.4, 1.0, 0.6, 1.4, 1.5]}, "relaxation_volume_Å3": {"HSE06": 17.7, "DD-r²SCAN": 16.0, "r²SCAN": 16.0}, "relaxation_volume_with_the_Fermi_level_at_the_conduction_band_Å3": {"HSE06": 34.5, "DD-r²SCAN": 36.7, "r²SCAN": 30.9}, "slopes_of_the_formation_energy": {"meV_per_%_of_biaxial_strain": {"(0 0 1)": {"HSE06": -95, "DD-r²SCAN": -96, "r²SCAN": -95}}, "meV_per_%_of_strain_under_uniaxial_stress": {"[1 0 0]": {"HSE06": -50, "DD-r²SCAN": -52, "r²SCAN": -55}, "[1 1 0]": {"HSE06": -52, "DD-r²SCAN": -49, "r²SCAN": -43}, "[0 1 0]": {"HSE06": -34, "DD-r²SCAN": -22, "r²SCAN": -21}}}}, {"charge": 0, "net_spin_μB": 0, "structure_in_HSE06": {"point_group_within_0.1_Å": "1", "in_words": "One Zr has 4 O at 1.92 to 1.96 Å, and lies 0.29 Å from a site of Si, which in the perfect crystal has 4 neighbours at a mean 1.61 Å. One C has 4 O at 1.35 to 1.40 Å, and lies 0.29 Å from a site of Si, which in the perfect crystal has 4 neighbours at a mean 1.61 Å. The host's other largest moves are O by 0.60 Å, O by 0.41 Å, O by 0.38 Å and O by 0.37 Å.", "nearest_atoms_Å": ["C 1.27 0.21 -0.92", "Zr -1.27 -0.14 0.92", "O 0.50 -0.22 0.10", "O 1.21 -0.72 -1.95", "O 2.57 0.39 -0.47", "O 0.82 1.43 -1.41", "O -2.60 0.47 -0.32", "O -1.24 1.19 2.31", "O -2.01 -1.72 1.75", "O -1.14 3.16 -1.69"]}, "Bader_charges_and_volumes_in_HSE06": "Zr +2.71 e and 12.4 Å³; C +2.33 e and 2.1 Å³", "elastic_dipole_eV": {"HSE06": [1.2, -3.2, -2.2, -1.1, -2.0, 5.9], "DD-r²SCAN": [2.1, -3.3, -1.8, -0.9, -2.2, 5.9], "r²SCAN": [2.5, -2.9, -1.3, -0.5, -2.2, 5.5]}, "relaxation_volume_Å3": {"HSE06": -6.8, "DD-r²SCAN": -4.2, "r²SCAN": -2.0}, "slopes_of_the_formation_energy": {"meV_per_%_of_biaxial_strain": {"(0 0 1)": {"HSE06": 17, "DD-r²SCAN": 9, "r²SCAN": 1}}, "meV_per_%_of_strain_under_uniaxial_stress": {"[1 0 0]": {"HSE06": -19, "DD-r²SCAN": -31, "r²SCAN": -33}, "[1 1 0]": {"HSE06": -38, "DD-r²SCAN": -46, "r²SCAN": -45}, "[0 1 0]": {"HSE06": 81, "DD-r²SCAN": 88, "r²SCAN": 79}}}}], "levels": [{"transition": "(+1/0)", "above_the_valence_band_eV": {"HSE06": 1.34, "DD-r²SCAN": 3.01, "r²SCAN": 0.45}, "growth_of_its_distance_from_the_valence_band_meV_per_GPa": {"HSE06": -153, "DD-r²SCAN": -126, "r²SCAN": -112}, "growth_of_its_distance_from_the_conduction_band_meV_per_GPa": {"HSE06": 258, "DD-r²SCAN": 255, "r²SCAN": 205}}], "agreement_of_the_methods": "Each of the defect's volumes and slopes has 3 methods. Of the 13 that aren't close to zero, they agree on every sign, and their range is a median 17% of the largest size. They agree on the order of the charges' volumes.", "series_in_HSE06": {"hydrostatic_pressure": {"volume_change_%": [-1.5, 0.0, 1.5], "pressure_GPa": [0.52, 0.0, -0.45], "band_gap_eV": [7.754, 7.702, 7.649], "charge_+1": {"change_in_formation_energy_meV": [53, 0, -48], "the_same_at_the_conduction_band_meV": [105, 0, -102], "mean_distance_from_Zr_to_its_4_nearest_O_Å": [1.948, 1.949, 1.949], "mean_distance_from_C_to_its_3_nearest_O_Å": [1.272, 1.272, 1.272]}, "charge_0": {"change_in_formation_energy_meV": [-20, 0, 20], "mean_distance_from_Zr_to_its_4_nearest_O_Å": [1.932, 1.932, 1.931], "mean_distance_from_C_to_its_4_nearest_O_Å": [1.38, 1.38, 1.38]}, "(+1/0)_above_the_valence_band_eV": [1.268, 1.341, 1.41]}, "biaxial_strain_on_(0 0 1)": {"strain_%": [-2.0, -1.0, 0.0, 1.0, 2.0], "stress_GPa": [-1.82, -0.88, 0.0, 0.78, 1.53], "volume_change_per_unit_strain": 1.85, "band_gap_eV": [7.834, 7.768, 7.702, 7.633, 7.55], "rise_of_the_valence_top_beyond_its_mean_slope_meV": [-1, -1, 0, 4, 21], "charge_+1": {"change_in_formation_energy_meV": [172, 90, 0, -96, -185], "the_same_at_the_conduction_band_meV": [303, 155, 0, -165, -337], "mean_distance_from_Zr_to_its_4_nearest_O_Å": [1.944, 1.946, 1.949, 1.951, 1.954], "mean_distance_from_C_to_its_3_nearest_O_Å": [1.272, 1.272, 1.272, 1.272, 1.272]}, "charge_0": {"change_in_formation_energy_meV": [-30, -17, 0, 14, 29], "mean_distance_from_Zr_to_its_4_nearest_O_Å": [1.932, 1.932, 1.932, 1.932, 1.932], "mean_distance_from_C_to_its_4_nearest_O_Å": [1.38, 1.38, 1.38, 1.38, 1.381]}, "(+1/0)_above_the_valence_band_eV": [1.139, 1.234, 1.341, 1.451, 1.555]}, "uniaxial_stress_along_[1 0 0]_unless_another_is_named": {"strain_%": [-1.0, 0.0, 1.0], "stress_GPa": [-0.8, 0.0, 0.8], "volume_change_per_unit_strain": 0.89, "band_gap_eV": [7.733, 7.702, 7.657], "rise_of_the_valence_top_beyond_its_mean_slope_meV": [0, 0, 13], "charge_+1": {"direction": ["[0 1 0]", null, "[1 1 0]"], "change_in_formation_energy_meV": [28, 0, -42], "the_same_at_the_conduction_band_meV": [59, 0, -87], "mean_distance_from_Zr_to_its_4_nearest_O_Å": [1.948, 1.949, 1.948], "mean_distance_from_C_to_its_3_nearest_O_Å": [1.272, 1.272, 1.272]}, "charge_0": {"direction": ["[0 1 0]", null, "[1 1 0]"], "change_in_formation_energy_meV": [-82, 0, -41], "mean_distance_from_Zr_to_its_4_nearest_O_Å": [1.933, 1.932, 1.932], "mean_distance_from_C_to_its_4_nearest_O_Å": [1.38, 1.38, 1.38]}, "(+1/0)_above_the_valence_band_eV": [1.23, 1.341, 1.342]}}, "run_times": ["HSE06 relaxation and search for lower states of the perfect supercell, in the DFT code (144 atoms): 24 s on one H200.", "HSE06 relaxation and search for lower states, in the DFT code, 2 runs (144 atoms): 27 to 40 s each on one H100.", "HSE06 relaxations and searches for lower states under strain of the perfect supercell, in the DFT code, 2 runs (144 atoms): 36 to 37 s each on one H100.", "HSE06 relaxations and searches for lower states under strain of the perfect supercell, in the DFT code, 2 runs (144 atoms): 38 to 68 s each on one H200.", "HSE06 relaxations and searches for lower states under strain, in the DFT code, 2 runs (144 atoms): 155 to 269 s each on one H100.", "DD-r²SCAN relaxation and search for lower states of the perfect supercell, in the DFT code (144 atoms): 47 s on one H200.", "DD-r²SCAN relaxation and search for lower states, in the DFT code, 2 runs (144 atoms): 38 to 63 s each on one H100.", "r²SCAN relaxation and search for lower states of the perfect supercell, in the DFT code (144 atoms): 97 s on 8 vCPUs (AMD EPYC).", "r²SCAN relaxation and search for lower states, in the DFT code, 2 runs (144 atoms): 172 to 516 s each on 8 vCPUs (AMD EPYC 9755)."]}